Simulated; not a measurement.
{"formula": "Sc3Ni2Ga3", "space_group": "P-62m", "property": "orbital make-up of the electronic states", "method": {"name": "r²SCAN, with Löwdin's projections of the states", "program": "our DFT code", "known_error": "In our tests on 61 crystals, our DFT code and VASP agreed within 0.05 eV on a centre and 1 point on a share nine times in ten, but another choice of orbitals often changes a share by 10 to 60% of itself, and typically moves a centre by 0.1 eV, or by 0.3 for an early metal's d and 0.7 for a metal's p."}, "notes": ["Our DFT code projects the states on free atoms' orbitals, made orthogonal by Löwdin's method, and our own script averages over energy, so counts and shares are approximate.", "A shell's centre is the mean energy of the middle 80% of its filled states, over all its element's atoms, and its marks are the means around their 10% and 90% points. Its count includes its share of the bonds, so a formally empty shell has one too.", "Energies are from the Fermi level, and states are counted down to −12 eV, or −17 for Sc 3d, Ga 4s and Ga 4p. A shell may have gaps between its marks, so its centre is a mean and needn't be a level. Weight in a distant band can pull a mark far out, and the centre too.", "Densities of states are of both spins, and are converged to about 5%, except beside narrow peaks and in dips. Those at the Fermi level are averaged over about 0.1 eV, so beside a steep edge they take in its tail.", "The rest of the states lies in shells that aren't named, such as most elements' outer s, or in no orbital, as between the atoms. Most metals' empty p shells aren't projected on, so their neighbours' counts and shares take in part of that weight.", "The d shell of Sc is wide enough to take in part of the neighbours' states, so its weight in the filled states and at the Fermi level can be too high."], "structure": {"cell": {"a": 6.791, "c": 3.32}, "sites": [["Sc", "3f", 0.413, 0, 0], ["Ni", "2d", "1/3", "2/3", 0.5], ["Ga", "3g", 0.7603, 0, 0.5]], "relaxed_in": "r²SCAN", "starting_structure": "a guess, made by putting other elements into a known structure and scaling its cell"}, "values": {"filled_shells": {"Sc 3d": {"electrons_per_atom": 1.9, "centre_eV": -2.06, "lower_mark_eV": -5.1, "upper_mark_eV": -0.3}, "Ni 3d": {"electrons_per_atom": 8.9, "centre_eV": -2.12, "lower_mark_eV": -2.9, "upper_mark_eV": -1.1}, "Ga 4s": {"electrons_per_atom": 1.2, "centre_eV": -6.52, "lower_mark_eV": -8.7, "upper_mark_eV": -2.6}, "Ga 4p": {"electrons_per_atom": 2.4, "centre_eV": -2.68, "lower_mark_eV": -6.4, "upper_mark_eV": -0.5}}, "states_at_the_fermi_level_per_eV_per_atom": 0.61, "mean_states_per_eV_per_atom_in_ranges_from_the_fermi_level": {"−1.5 to 0 eV": 0.71, "−0.3 to 0 eV": 0.66, "0 to 0.3 eV": 0.57, "0 to 1.5 eV": 0.54}, "shares_at_the_fermi_level_percent": {"Sc 3d": 46, "Ga 4p": 27, "Ni 3d": 14, "Ga 4s": 2, "the rest": 12}, "states_at_the_fermi_level_per_eV_per_atom_of_its_element": {"Sc 3d": 0.74, "Ni 3d": 0.34, "Ga 4s": 0.031, "Ga 4p": 0.43}}, "ground_state": {"method": "r²SCAN", "program": "our DFT code", "energy_above_hull_meV_per_atom": 77, "magnetic_order": "none"}, "notes_on_the_results": {"notes": ["Within 1.5 eV of the Fermi level the density of states, per eV and atom and averaged over about 0.1 eV, is highest (1.00) at −1.10 eV. Within 1.5 eV of the Fermi level it is lowest (0.44) at +0.65 eV."]}, "run_times": {"this_property": ["Our DFT code, r²SCAN single point with density of states (8 atoms, 396 k-points, 2,420-point k-mesh for the density of states): 64 s on 4 vCPUs (AMD EPYC)."]}}